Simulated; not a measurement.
{"material": "Pm-3m ZrIr₃(100) on P-4m2 HgCdTe₂(001) [zincblende (100)]", "family": "metals on semiconductors and insulators", "design": {"substrate": "HgCdTe2", "film": "ZrIr3", "fit": 1}, "method": "One abrupt interface between two stoichiometric slabs in vacuum, at 0 K, with the film strained to the substrate. Indices are on the axes of each space group's standard setting. Each crystal was relaxed beforehand in r²SCAN+rVV10 in VASP. The learned potential PET-MAD ranked its faces and endings, and with D3 chose the arrangement, and but for magnetic metals and some other magnets set the film's thinning and inner displacements and each slab's far face, which DFT holds as they are. r²SCAN+rVV10 in our DFT code (PAW, 480 eV, dipole correction) relaxed up to 6 Å on each side of the interface, and the same atoms of each slab alone, for up to three pairs of endings. The values are those of the pair with the highest work of separation less the cost of its two cuts, which is the potential's less what the bare slabs gain in DFT. Band edges are those of the unstrained bulk crystals in HSE06, plus any spin–orbit shift from r²SCAN in VASP, lined up by the atoms' potentials in each slab's middle, and followed to the interface along any field there.", "check_against_measurements": {"summary": "The barriers were compared with published measurements on 249 pairs, whatever face was measured and with a pair's two barriers related by its measured gap, and were 0.45 eV off for electrons and 0.53 for holes (root mean square), with the largest misses on wide gaps. Their differences between two substrates under one metal beat predicting none, though for electrons only narrowly without the gaps of over 5 eV, but those between two metals on one substrate didn't: they were 0.44 eV off against 0.38, though 70% of those measured at 0.2 eV or more had the right sign. The works were compared with those of 62 pairs, mostly from liquid drops on ceramics or glass and then raised by 28% (the median by which the solid metals' calculated surface energies exceed their liquids' measured surface tensions), and were 0.76 J/m² too high on average, most of all on nitrides, SiC and diamond, and their differences were worse than predicting none (1.04 against 0.54 J/m²). The dipole is unchecked. Where two metals' barriers were calculated to differ by 0.65 eV or more, the measured difference was typically a third of that, so a ranking of metals is the calculation's, and may not hold in real contacts. The 25 electron barriers that were calculated at 0.6 eV or less, with 1.5 eV or more for holes, were 0.5 eV too low on average. About a fifth of the library was added after this comparison: most of its magnets, ordered alloys and semimetals, every crystal of over 24 atoms, and those with Pr, Nd or a noble gas. Eleven electron barriers with those metals, seven of them Cr's, were then 0.77 eV off, or 0.43 without Cr on BN, which was 2.2 eV too low. Three more were stopped unfinished.", "properties": {"electron barrier": {"bar": "missed, with an error in a change of substrate of 0.63 eV, against a bar of 0.40 and 1.31 for predicting no change", "least_change_taken_as_resolved": "0.65 eV"}, "hole barrier": {"bar": "missed, with an error in a change of substrate of 0.80 eV, against a bar of 0.40 and 1.71 for predicting no change", "least_change_taken_as_resolved": "0.8 eV"}}, "failed": {"a barrier's change between two metals on one substrate": "an error of 0.44 eV, against a bar of 0.40 and 0.38 for predicting no change", "work of separation": "an error in a change of 1.04 J/m², against a bar of 0.45 and 0.54 for predicting no change"}}, "warnings": ["Spin–orbit coupling may close or invert HgCdTe₂'s gap, which these edges don't allow for, so they may be out by a few tenths of an eV.", "Under this face, HgCdTe₂'s ordered cell has planes with unlike shares of Hg and Cd, where a random alloy's are alike. So its bare levels and the values belong to this ordering and ending, and needn't be the alloy's.", "HgCdTe₂ is a small ordered cell, which stands for a crystal whose mixed atoms are usually disordered. Its gap and band edges may differ from a random one's by a few tenths of an eV.", "Nothing tests how far the two crystals would react in time, or whether this interface could be grown. Other faces, endings or oxygen contents can give very different values."], "caution": "Some of these results are doubtful; see the notes after them.", "substrate": {"formula": "HgCdTe2", "space_group": "P-4m2", "lattice_lengths_A": [4.609, 4.609, 6.555], "face": "(001)", "cells_in_the_ending": 2, "outer_planes_before_relaxing": "Hg, Te₂ at 1.6 Å", "on_the_relaxed_bare_face": "each element's outermost atom lies at a depth of 0.0 Å for Hg, 0.1 Å for Te and 1.8 Å for Cd", "hse06_gap_eV": 0.43, "r2scan_rvv10_gap_without_spin_orbit_coupling_eV": 0.29, "spin_orbit_coupling_included": true, "bare_ionisation_energy_eV": 5.04, "bare_electron_affinity_eV": 4.6}, "film": {"formula": "ZrIr3", "space_group": "Pm-3m", "lattice_lengths_A": [3.943, 3.943, 3.943], "face": "(100)", "cells_in_the_ending": 1, "outer_planes_before_relaxing": "Ir₂, ZrIr at 2.0 Å", "on_the_relaxed_bare_face": "each element's outermost atom lies at a depth of 0.0 Å for Ir and 1.8 Å for Zr", "note": "The lattice lengths are the unstrained crystal's, and the bare levels the strained film's.", "bare_work_function_eV": 5.15}, "fit": "5 cells of ZrIr₃(100) on 4 of HgCdTe₂(001), with [02-1] along [010], in 85.0 Å² and 124 atoms; the film is strained by +4.6% and +4.6% in the plane and −3.5% along its normal", "values": {"electron_barrier_eV": -0.26, "hole_barrier_eV": 0.69, "work_of_separation_J_per_m2": 2.82, "shortest_distance_across_A": 2.6, "interface_dipole_eV": 0.8}, "standard_errors": {"electron_barrier_eV": 0.26, "hole_barrier_eV": 0.26, "interface_dipole_eV": 0.26}, "definitions": {"electron_barrier_eV": "The substrate's conduction edge less the Fermi level.", "hole_barrier_eV": "The Fermi level less the substrate's valence edge.", "work_of_separation_J_per_m2": "The energy to part the interface into two relaxed slabs, with the film still strained.", "shortest_distance_across_A": "The shortest distance between an atom of the substrate and one of the film.", "interface_dipole_eV": "How far joining raises the film's levels against the substrate's, from where a common vacuum level puts them.", "standard_errors": "Rough allowances for tied endings, a field in a slab, charge in r²SCAN's bands or a semimetal's gap on the k-mesh. They aren't statistical, and leave out the method's own error."}, "search": ["the learned potential PET-MAD, with D3's dispersion, relaxed 32 placings of 2 pairs of endings, and has a work of separation of 2.63 J/m² for this one", "HgCdTe₂(001) is made neutral by a partly filled outer plane, and ends, before relaxing and in 2 cells of its face, in Hg, Te₂ at 1.6 Å", "ZrIr₃ ends, before relaxing and in one cell of its face, in Ir₂, ZrIr at 2.0 Å", "HgCdTe₂'s indices are on its ordered cell's axes, and its (001) is the (100) face of its parent zincblende"], "other_endings": ["in the same DFT with ZrIr₃ ending in ZrIr, Ir₂ at 2.0 Å, which ranks 0.52 J/m² behind: electron barrier −0.41 eV, hole barrier 0.84 eV, dipole +0.41 eV and work of separation 2.27 J/m², with a bare work function of 4.61 eV for ZrIr₃ and Ir–Te nearest across (its joined cell's furthest atom, of Hg, moved 2.99 Å; less sure, for charge in r²SCAN's own bands, a negative barrier, a rearranged joined cell and a rearranged bare slab)"], "bonding": "shortest distance across 2.60 Å (Ir–Te, the film's atom first); contacts within 1.17 times their covalent radii and 0.7 Å of both atoms' shortest: Ir–Te 18.8 per nm² at 2.60–2.81 Å, Ir–Hg 9.4 per nm² at 2.79–2.95 Å", "structure": {"cell_A": [[0.0, 9.218, 0.0], [-9.218, 0.0, 0.0], [0.0, 0.0, 50.4]], "symbols": "Hg Te Te Cd Cd Te Te Hg Hg Te Te Cd Cd Te Te Hg Hg Te Te Cd Cd Te Te Hg Hg Te Te Cd Cd Te Te Hg Hg Te Te Cd Cd Te Te Hg Hg Te Te Cd Cd Te Te Hg Hg Te Te Cd Cd Te Te Hg Hg Te Te Cd Cd Te Te Hg Zr Ir Ir Ir Zr Ir Ir Ir Zr Ir Ir Ir Zr Ir Ir Ir Zr Ir Ir Ir Zr Ir Ir Ir Zr Ir Ir Ir Zr Ir Ir Ir Zr Ir Ir Ir Zr Ir Ir Ir Zr Ir Ir Ir Zr Ir Ir Ir Zr Ir Ir Ir Zr Ir Ir Ir Zr Ir Ir Ir", "substrate_atoms": 64, "positions_from_the_learned_potential_A": [[-9.22, 0.0, 7.68], [-9.22, 6.58, 7.79], [-0.0, 2.63, 7.8], [-6.91, 2.3, 9.49], [-6.92, 6.9, 9.49], [-6.9, 4.6, 11.12], [-2.32, 4.6, 11.12], [0.0, 0.0, 12.77], [0.0, 4.61, 12.77], [-0.0, 6.91, 14.42], [0.0, 2.3, 14.42], [-6.91, 2.3, 16.05], [-6.91, 6.91, 16.05], [-6.91, 4.61, 17.68], [-2.3, 4.61, 17.68], [0.0, 0.0, 19.32], [0.0, 4.61, 19.32], [-0.0, 6.91, 20.97], [0.0, 2.3, 20.97], [-6.91, 2.3, 22.6], [-6.91, 6.91, 22.6], [-6.91, 4.61, 24.23], [-2.3, 4.61, 24.23], [0.0, 0.0, 25.88], [0.0, 4.61, 25.88], [-0.14, 6.9, 27.56], [-8.97, 2.28, 27.57], [-6.68, 2.93, 29.19], [-7.11, 6.17, 29.12], [-3.55, 6.25, 31.58], [-1.4, 2.92, 31.6], [-7.12, 4.59, 31.32], [-4.61, 4.61, 7.68], [-4.61, 1.98, 7.79], [-4.61, 7.24, 7.8], [-2.3, 6.91, 9.49], [-2.31, 2.3, 9.49], [-2.29, 9.21, 11.12], [-6.93, 9.21, 11.12], [-4.61, 4.61, 12.77], [-4.61, 0.0, 12.77], [-4.61, 2.3, 14.42], [-4.61, 6.91, 14.42], [-2.3, 6.91, 16.05], [-2.3, 2.3, 16.05], [-2.3, 0.0, 17.68], [-6.91, 0.0, 17.68], [-4.61, 4.61, 19.32], [-4.61, 0.0, 19.32], [-4.61, 2.3, 20.97], [-4.61, 6.91, 20.97], [-2.3, 6.91, 22.6], [-2.3, 2.3, 22.6], [-2.3, 0.0, 24.23], [-6.91, 0.0, 24.23], [-4.61, 4.61, 25.88], [-4.61, 0.0, 25.88], [-4.46, 2.32, 27.57], [-4.86, 6.92, 27.55], [-2.51, 7.58, 28.89], [-2.09, 1.61, 28.91], [-8.75, 8.11, 31.55], [-5.44, 1.05, 31.55], [-2.49, 9.2, 31.1], [-8.01, 1.82, 42.72], [-5.24, 0.9, 42.67], [-6.17, 2.74, 40.89], [-7.09, 9.2, 40.89], [-8.02, 1.82, 38.92], [-5.25, 0.9, 38.96], [-6.16, 2.73, 37.07], [-7.09, 9.2, 37.06], [-8.02, 1.78, 35.13], [-5.22, 0.91, 35.12], [-6.19, 2.8, 33.35], [-7.09, 9.19, 33.26], [-4.33, 3.67, 42.72], [-1.56, 2.74, 42.67], [-2.48, 4.59, 40.89], [-3.4, 1.82, 40.89], [-4.33, 3.67, 38.92], [-1.56, 2.74, 38.96], [-2.48, 4.59, 37.06], [-3.39, 1.81, 37.05], [-4.3, 3.65, 35.14], [-1.55, 2.7, 35.12], [-2.48, 4.59, 33.28], [-3.39, 1.83, 33.19], [-6.17, 7.35, 42.72], [-3.4, 6.43, 42.67], [-4.32, 8.27, 40.89], [-5.24, 5.51, 40.89], [-6.17, 7.35, 38.92], [-3.4, 6.43, 38.96], [-4.32, 8.29, 37.05], [-5.23, 5.52, 37.07], [-6.17, 7.39, 35.14], [-3.42, 6.46, 35.13], [-4.33, 8.27, 33.2], [-5.31, 5.49, 33.38], [-2.48, 9.2, 42.72], [-8.93, 8.27, 42.67], [-0.64, 0.9, 40.89], [-1.56, 7.35, 40.89], [-2.49, 9.2, 38.92], [-8.93, 8.27, 38.96], [-0.65, 0.88, 37.06], [-1.58, 7.36, 37.06], [-2.48, 9.19, 35.07], [-8.96, 8.26, 35.12], [-0.62, 0.88, 33.2], [-1.56, 7.34, 33.19], [-0.64, 5.51, 42.72], [-7.09, 4.59, 42.67], [-8.01, 6.43, 40.89], [-8.93, 3.67, 40.89], [-0.64, 5.51, 38.92], [-7.09, 4.59, 38.96], [-8.02, 6.44, 37.07], [-8.95, 3.65, 37.06], [-0.67, 5.53, 35.14], [-7.09, 4.58, 35.22], [-7.99, 6.37, 33.35], [-8.86, 3.69, 33.37]], "relaxed_positions_A": [[-9.22, 0.0, 7.68], [-9.22, 6.58, 7.79], [-0.0, 2.63, 7.8], [-6.91, 2.3, 9.49], [-6.92, 6.9, 9.49], [-6.9, 4.6, 11.12], [-2.32, 4.6, 11.12], [0.0, 0.0, 12.77], [0.0, 4.61, 12.77], [0.0, 6.91, 14.42], [0.0, 2.3, 14.42], [-6.91, 2.3, 16.05], [-6.91, 6.91, 16.05], [-6.91, 4.61, 17.68], [-2.3, 4.61, 17.68], [0.0, 0.0, 19.32], [0.0, 4.61, 19.32], [0.0, 6.91, 20.97], [0.0, 2.3, 20.97], [-6.91, 2.3, 22.6], [-6.91, 6.91, 22.6], [-6.91, 4.61, 24.23], [-2.3, 4.61, 24.23], [0.0, 0.0, 25.88], [0.0, 4.61, 25.88], [-0.11, 6.9, 27.54], [-9.01, 2.28, 27.55], [-6.73, 2.95, 29.25], [-7.1, 6.15, 29.17], [-3.53, 6.26, 31.57], [-1.41, 2.92, 31.58], [-7.09, 4.59, 31.37], [-4.61, 4.61, 7.68], [-4.61, 1.98, 7.79], [-4.61, 7.24, 7.8], [-2.3, 6.91, 9.49], [-2.31, 2.3, 9.49], [-2.29, 9.21, 11.12], [-6.93, 9.21, 11.12], [-4.61, 4.61, 12.77], [-4.61, 0.0, 12.77], [-4.61, 2.3, 14.42], [-4.61, 6.91, 14.42], [-2.3, 6.91, 16.05], [-2.3, 2.3, 16.05], [-2.3, 0.0, 17.68], [-6.91, 0.0, 17.68], [-4.61, 4.61, 19.32], [-4.61, 0.0, 19.32], [-4.61, 2.3, 20.97], [-4.61, 6.91, 20.97], [-2.3, 6.91, 22.6], [-2.3, 2.3, 22.6], [-2.3, 0.0, 24.23], [-6.91, 0.0, 24.23], [-4.61, 4.61, 25.88], [-4.61, 0.0, 25.88], [-4.53, 2.32, 27.54], [-4.85, 6.93, 27.53], [-2.49, 7.65, 28.86], [-2.15, 1.57, 28.87], [-8.75, 8.15, 31.55], [-5.42, 1.04, 31.55], [-2.48, 9.2, 31.11], [-8.0, 1.83, 42.67], [-5.23, 0.9, 42.63], [-6.16, 2.75, 40.85], [-7.07, 9.2, 40.85], [-8.0, 1.83, 38.87], [-5.23, 0.9, 38.92], [-6.15, 2.73, 37.02], [-7.08, 9.2, 37.02], [-8.0, 1.81, 35.09], [-5.21, 0.91, 35.11], [-6.18, 2.8, 33.31], [-7.08, 9.2, 33.27], [-4.31, 3.67, 42.67], [-1.54, 2.75, 42.63], [-2.47, 4.59, 40.85], [-3.39, 1.83, 40.85], [-4.32, 3.67, 38.87], [-1.55, 2.75, 38.92], [-2.47, 4.59, 37.02], [-3.38, 1.82, 37.01], [-4.3, 3.66, 35.09], [-1.55, 2.72, 35.11], [-2.47, 4.59, 33.28], [-3.39, 1.83, 33.2], [-6.16, 7.36, 42.67], [-3.39, 6.43, 42.63], [-4.31, 8.28, 40.85], [-5.23, 5.51, 40.85], [-6.16, 7.36, 38.87], [-3.39, 6.43, 38.92], [-4.31, 8.29, 37.01], [-5.22, 5.52, 37.02], [-6.16, 7.37, 35.09], [-3.4, 6.46, 35.12], [-4.32, 8.27, 33.21], [-5.28, 5.48, 33.34], [-2.47, 9.2, 42.67], [-8.92, 8.28, 42.63], [-0.62, 0.9, 40.85], [-1.54, 7.36, 40.85], [-2.47, 9.2, 38.87], [-8.92, 8.28, 38.92], [-0.63, 0.89, 37.01], [-1.56, 7.36, 37.01], [-2.47, 9.2, 35.04], [-8.94, 8.27, 35.11], [-0.61, 0.9, 33.21], [-1.55, 7.35, 33.2], [-0.63, 5.51, 42.67], [-7.07, 4.59, 42.63], [-8.0, 6.43, 40.85], [-8.92, 3.67, 40.85], [-0.63, 5.51, 38.87], [-7.08, 4.59, 38.92], [-8.01, 6.44, 37.02], [-8.94, 3.67, 37.02], [-0.64, 5.52, 35.09], [-7.08, 4.59, 35.2], [-7.98, 6.39, 33.31], [-8.87, 3.7, 33.34]], "largest_force_eV_per_A": 0.019}, "notes_on_the_results": {"known_limit": "Against measurements of liquid metals on crystals with a gap, this method's works of separation did worse than predicting no change. They are those of ideal, clean faces, and can be many times the measured ones, above all on diamond, SiC and nitrides. ", "warnings": ["HgCdTe₂'s bare levels, and so the dipole, are those of its partly filled plane, and may be far from a real surface's. So may the line-up, where the crystals hardly bond.", "The Fermi level has reached r²SCAN's own conduction band, whose carriers hold it back, so the barriers are less sure. The edges are read just behind the relaxed atoms.", "A negative barrier's size isn't reliable, since the edges were corrected after the charge had settled, and the k-mesh misses the band's extremum. It means that there is little or no barrier, and that the other is about the gap.", "The joined cell has rearranged, moving an atom of Te in HgCdTe₂ by 3.8 Å, and another search could end elsewhere.", "The crystals have begun to react or mix, and the values include that. These atoms have lost at least half of their shortest bonds to their own crystal, and are bonded to the other: 1 Hg of HgCdTe₂ (from Te to Ir).", "Alone, the slab of HgCdTe₂ has rearranged, moving an atom of Hg by 1.5 Å. Its bare levels are that slab's, and the work is measured against it."]}, "run_times": ["structure search with the learned potential PET-MAD and D3 (124 atoms): 355 s on 16 vCPUs (AMD EPYC).", "r²SCAN+rVV10 potentials and edges of a bulk crystal in our DFT code (4 atoms): 4 s on 16 vCPUs (AMD EPYC).", "HSE06 band edges of a bulk crystal in our DFT code (4 atoms): 8 s on 16 vCPUs (AMD EPYC).", "r²SCAN+rVV10 relaxation of a slab in our DFT code, 5 runs (60 to 124 atoms): 57 to 686 s each on 16 vCPUs (AMD EPYC, Intel Xeon).", "r²SCAN+rVV10 single point of a slab in our DFT code, 2 runs (124 atoms): 268 to 368 s each on 60 vCPUs (Intel Xeon).", "r²SCAN+rVV10 single point of a slab in our DFT code, 3 runs (60 to 64 atoms): 54 to 251 s each on 16 vCPUs (AMD EPYC, Intel Xeon)."]}